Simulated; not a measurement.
{"formula": "BaNbO2(AsO4)", "space_group": "P2_1/c", "property": "elastic stiffness", "method": {"name": "r²SCAN, from the stresses under strains of about 1% with the atoms relaxed, at 0 K", "program": "dft", "known_error": "In our tests of r²SCAN on semiconductors and insulators without moments, the bulk modulus was typically 6% from the measured one (167 crystals), and the shear modulus 4%, mostly too high (57)."}, "notes": ["The constants are the independent ones, in Voigt's notation, with x along a and y in the plane of a and b.", "The first three moduli are a polycrystal's, as Hill's means of Reuss's and Voigt's bounds, and they give the sound speeds and the Debye temperature. The hydrostatic bulk modulus is a single crystal's, in the limit of zero pressure. The minimum conductivity is Cahill's estimate of what vibrations alone would carry in the same solid fully disordered, at high temperature, and isn't the crystal's.", "An elastically stable crystal can still have unstable vibrations.", "The remaining notes are on the crystal's structure and ground state.", "In a wide-gap oxide of Ti, V, Nb, Ta, Mo or W, the gap in r²SCAN is typically 0 to 15% below the measured edge of absorption, by our tests."], "structure": {"cell": {"a": 5.97, "b": 10.432, "c": 9.033, "beta": 91.77}, "sites": [["Ba", "4e", 0.1283, 0.1959, 0.4267], ["Nb", "4e", 0.3489, 0.5955, 0.4095], ["As", "4e", 0.3388, 0.6046, 0.7884], ["O", "4e", 0.0851, 0.6491, 0.3356], ["O", "4e", 0.1224, 0.5677, 0.8898], ["O", "4e", 0.2574, 0.6592, 0.6167], ["O", "4e", 0.3299, 0.0749, 0.9665], ["O", "4e", 0.4881, 0.0352, 0.2756], ["O", "4e", 0.4924, 0.2205, 0.6357]], "relaxed_in": "r²SCAN", "starting_structure": "a guess, made by putting other elements into another crystal's structure, and relaxing or resizing it with learned potentials"}, "values": {"bulk_modulus_GPa": 65.0, "shear_modulus_GPa": 27.5, "young_modulus_GPa": 72.3, "poisson_ratio": 0.31, "elastically_stable": true, "elastic_constants_GPa": {"C11": 63.0, "C12": 54.0, "C13": 47.7, "C22": 160, "C23": 50.8, "C33": 110, "C44": 36.5, "C55": 23.0, "C66": 31.4, "C15": 4.9, "C25": -3.8, "C35": 1.3, "C46": -8.4}, "density_g_per_cm3": 4.74, "hydrostatic_bulk_modulus_GPa": 59.0, "bulk_modulus_bounds_GPa": [59.0, 71.0], "shear_modulus_bounds_GPa": [24.7, 30.3], "universal_anisotropy_index": 1.3, "bulk_over_shear_modulus": 2.36, "young_moduli_along_x_y_z_GPa": [33.6, 110, 73.3], "linear_compressibilities_along_x_y_z_per_TPa": [13.1, 0.79, 3.07], "longitudinal_sound_speed_km_per_s": 4.63, "transverse_sound_speed_km_per_s": 2.41, "mean_sound_speed_km_per_s": 2.7, "debye_temperature_K": 321, "minimum_lattice_thermal_conductivity_W_per_m_K": 0.84}, "ground_state": {"method": "r²SCAN", "program": "dft", "energy_above_hull_meV_per_atom": 0, "magnetic_order": "none"}, "run_times": {"this_property": ["r²SCAN relaxation in a fixed cell for the elastic constants, 9 runs (36 atoms, 45 k-points): from 32 s (7 steps) to 95 s (8 steps) on 16 vCPUs, summing to 8.5 min."]}}